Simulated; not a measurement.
{"property": "how strain changes a point defect's energies", "host": "silicon", "formula": "Si", "defect": "an interstitial Cd", "symbol": "Cd_i", "method": "Plane-wave PAW DFT, in a supercell of 256 sites with one k-point away from Γ, Gaussian smearing of 0.01 eV and no symmetry, at 0 K and without vibrations, dispersion or spin–orbit coupling. Each charge starts from its own lowest site, structure and spin, which a search of many sites, rebonded shapes and random moves had found in r²SCAN and HSE06, without strain. HSE06 relaxed the atoms to 0.005 eV/Å without strain, and to 0.01 at each strain of the series. DD-r²SCAN and r²SCAN each moved the atoms again, without strain. Each method has its own lattice and elastic constants, and its cutoff's middle is 390 eV in HSE06, 450 eV in DD-r²SCAN and 450 eV in r²SCAN. DD-r²SCAN is a dielectric-dependent global hybrid on r²SCAN, whose 8.5% of exact exchange is the inverse of r²SCAN's optical permittivity. G₀W₀ gives only the slope of the host's gap, on r²SCAN's orbitals and lattice and among 6×6×6 k-points, and warned that its gap or screening isn't converged. Each relaxed cell was searched for lower electronic states. A strained one starts from the unstrained structure and magnetic order, so another form may come lower under strain. Dipoles come from the stress less the perfect supercell's, averaged over the defect's own symmetry. Charged formation energies have Kumagai and Oba's correction, with r²SCAN's static permittivity and its slope in the strain. Their dipoles take the band edge's own slope, in place of the program's estimated offset.", "known_error": "Against measurements, and as a share of their mean size, HSE06 missed the volumes of 12 dopants in Si, Ge, GaAs and diamond by 20% on average, the pressure shifts of 16 levels in Si, Ge, GaAs and InP by 19%, and the traceless dipoles of 6 defects in Si and diamond by 26%, with every clear sign right. Most of those levels' shifts are largely the band's own. No other host was checked, and so no oxide or nitride.", "definitions": "Strain and stress are positive in tension. The conventional cell's a lies along x and its b in the plane of x and y, and tensors are listed as xx, yy, zz, yz, xz and xy. The elastic dipole is minus the formation energy's slope in the strain, with the atoms' chemical potentials fixed. The relaxation volume is that energy's slope in the pressure, where 1 Å³ is 6.24 meV/GPa. It's the crystal's change of volume at a fixed number of sites. An atom's listed neighbours are only its nearest, and may leave out bonds that are over about a tenth longer. A charged defect's values depend on where its electrons go, and have the Fermi level tied to the valence band's top unless they name the conduction band. Where a strain splits either edge, dipoles and slopes take its mean, while the series takes the highest valence state and the lowest conduction one. Under biaxial strain the crystal is a film on the named plane with a free face, and under uniaxial stress a bar along the named direction with free sides, both by linear elasticity.", "notes": ["By the search it can also take the charge 0, at which it wasn't strained."], "host_crystal": {"space_group": "Fd-3m", "a_b_c_Å": {"HSE06": [5.439, 5.439, 5.439], "DD-r²SCAN": [5.438, 5.438, 5.438], "r²SCAN": [5.444, 5.444, 5.444]}, "volume_per_atom_Å3": {"HSE06": 20.11, "DD-r²SCAN": 20.1, "r²SCAN": 20.17}, "bulk_modulus_GPa": {"HSE06": 98, "DD-r²SCAN": 99, "r²SCAN": 97}, "elastic_constants_in_HSE06_GPa": {"C11": 169, "C12": 63, "C44": 81}, "band_gap_eV": {"HSE06": 1.14, "DD-r²SCAN": 1.13, "r²SCAN": 0.77}, "gap_under_pressure_meV_per_GPa": {"HSE06": -17.8, "DD-r²SCAN": -17.0, "r²SCAN": -17.7, "G₀W₀": -15.4}, "dipole_to_add_per_unit_charge_for_the_conduction_band_in_HSE06_eV": [-1.7, -1.7, -1.7, 0.0, 0.0, 0.0]}, "states": [{"charge": 2, "net_spin_μB": 0, "structure_in_HSE06": {"point_group_within_0.04_Å": "-43m", "in_words": "One Cd lies between the sites, with 4 Si at 2.53 to 2.54 Å and 6 Si at 2.81 Å.", "nearest_atoms_Å": ["Cd 0.00 0.00 0.00", "Si -1.46 -1.46 -1.46", "Si 1.46 -1.46 1.46", "Si 1.46 1.46 -1.46", "Si -1.46 1.46 1.46", "Si 0.00 0.00 2.81", "Si 0.00 -2.81 0.00", "Si 0.00 0.00 -2.81", "Si 2.81 0.00 0.00", "Si 0.00 2.81 0.00", "Si -2.81 0.00 0.00"]}, "Bader_charges_and_volumes_in_HSE06": "Cd +0.48 e and 15.7 Å³", "elastic_dipole_eV": {"HSE06": [12.0, 12.0, 12.0, 0.0, 0.0, 0.0], "DD-r²SCAN": [11.9, 11.9, 11.9, 0.0, 0.0, 0.0], "r²SCAN": [11.9, 11.9, 11.9, 0.0, 0.0, 0.0]}, "relaxation_volume_Å3": {"HSE06": 19.5, "DD-r²SCAN": 19.4, "r²SCAN": 19.6}, "relaxation_volume_with_the_Fermi_level_at_the_conduction_band_Å3": {"HSE06": 13.9, "DD-r²SCAN": 13.9, "r²SCAN": 14.0}, "slopes_of_the_formation_energy": {"meV_per_%_of_biaxial_strain": {"(0 0 1)": {"HSE06": -150, "DD-r²SCAN": -151, "r²SCAN": -150}}, "meV_per_%_of_strain_under_uniaxial_stress": {"[1 1 0]": {"HSE06": -70, "DD-r²SCAN": -71, "r²SCAN": -70}}}}], "agreement_of_the_methods": "Each of the defect's volumes and slopes has 3 methods. Of the 4 that aren't close to zero, they agree on every sign, and their range is a median 1% of the largest size.", "series_in_HSE06": {"hydrostatic_pressure": {"volume_change_%": [-1.5, 0.0, 1.5], "pressure_GPa": [1.52, 0.0, -1.42], "band_gap_eV": [1.109, 1.136, 1.162], "charge_+2": {"change_in_formation_energy_meV": [183, 0, -176], "the_same_at_the_conduction_band_meV": [129, 0, -124], "mean_distance_from_Cd_to_its_10_nearest_Si_Å": [2.686, 2.698, 2.711]}}, "biaxial_strain_on_(0 0 1)": {"strain_%": [-2.0, -1.0, 0.0, 1.0, 2.0], "stress_GPa": [-3.92, -1.9, 0.0, 1.8, 3.49], "volume_change_per_unit_strain": 1.26, "band_gap_eV": [0.89, 1.015, 1.136, 0.965, 0.799], "rise_of_the_valence_top_beyond_its_mean_slope_meV": [97, 46, 0, 86, 169], "what_spin–orbit_coupling_would_add_to_that_rise_meV": [0, 0, 0, -14, -16], "charge_+2": {"change_in_formation_energy_meV": [501, 244, 0, 22, 43], "the_same_at_the_conduction_band_meV": [9, 2, 0, -320, -631], "mean_distance_from_Cd_to_its_10_nearest_Si_Å": [2.677, 2.688, 2.698, 2.709, 2.719]}}, "uniaxial_stress_along_[1 1 0]": {"strain_%": [-1.0, 0.0, 1.0], "stress_GPa": [-1.76, 0.0, 1.7], "volume_change_per_unit_strain": 0.59, "band_gap_eV": [1.027, 1.136, 1.048], "rise_of_the_valence_top_beyond_its_mean_slope_meV": [74, 0, 40], "what_spin–orbit_coupling_would_add_to_that_rise_meV": [-13, 0, -5], "charge_+2": {"change_in_formation_energy_meV": [218, 0, 8], "the_same_at_the_conduction_band_meV": [0, 0, -168], "mean_distance_from_Cd_to_its_10_nearest_Si_Å": [2.693, 2.698, 2.703]}}}, "run_times": ["HSE06 relaxation and search for lower states of the perfect supercell, in the DFT code (256 atoms): 30 s on one H200.", "HSE06 relaxation and search for lower states, in the DFT code (257 atoms): 49 s on one H200.", "HSE06 relaxations and searches for lower states under strain of the perfect supercell, in the DFT code, 2 runs (256 atoms): 59 to 105 s each on one H100.", "HSE06 relaxations and searches for lower states under strain of the perfect supercell, in the DFT code (256 atoms): 61 s on one H200.", "HSE06 relaxations and searches for lower states under strain, in the DFT code (257 atoms): 226 s on one H200.", "DD-r²SCAN relaxation and search for lower states of the perfect supercell, in the DFT code (256 atoms): 47 s on one H200.", "DD-r²SCAN relaxation and search for lower states, in the DFT code (257 atoms): 48 s on one H200.", "r²SCAN relaxation and search for lower states of the perfect supercell, in the DFT code (256 atoms): 158 s on 16 vCPUs (AMD EPYC).", "r²SCAN relaxation and search for lower states, in the DFT code (257 atoms): 181 s on 16 vCPUs (AMD EPYC)."]}